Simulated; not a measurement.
{"formula": "BaNb2O4", "space_group": "Pbcm", "property": "Bader charges", "method": {"name": "r²SCAN, with Bader's analysis of the density", "program": "our DFT code", "known_error": "In our tests on over 100 crystals, our DFT code's and VASP's mean charges of an element differed by 0.01 e in the median, and by about 0.3 e at most, in perchlorates, where our DFT code's match a calculation with all the electrons."}, "notes": ["A Bader charge is not an oxidation state: in a salt it's usually smaller, and in an alloy it also counts how the atoms share the space.", "Our own script averages the atoms' charges, and gives any maximum of the density on a bond between two like atoms of a non-metal or metalloid to those atoms."], "values": {"mean_charges_e": {"Ba": 1.56, "Nb": 1.82, "O": -1.3}, "mean_basin_volumes_Å3": {"Ba": 25.8, "Nb": 11.5, "O": 12.8}}, "structure": {"cell": {"a": 5.12, "b": 13.248, "c": 5.907}, "sites": [["Ba", "4d", 0.2085, 0.0038, 0.25], ["Nb", "4c", 0.3481, 0.25, 0], ["Nb", "4d", 0.1533, 0.748, 0.25], ["O", "4d", 0.4815, 0.6519, 0.25], ["O", "4d", 0.4882, 0.8451, 0.25], ["O", "8e", 0.0127, 0.1513, 0.5045]], "relaxed_in": "r²SCAN", "starting_structure": "a guess, made by putting other elements into another crystal's structure, and relaxing or resizing it with learned potentials"}, "ground_state": {"method": "r²SCAN", "program": "our DFT code", "energy_above_hull_meV_per_atom": 44, "magnetic_order": "none"}, "notes_on_the_results": {"notes": ["The remaining notes are on the crystal's structure and ground state.", "At its size, the gap in r²SCAN is typically 20 to 40% too narrow, by our tests, and can be under half the real one."]}, "run_times": {"this_property": ["Our DFT code, r²SCAN single point with Bader charges (28 atoms, 100 k-points): 11 s on 16 vCPUs (AMD EPYC)."]}}